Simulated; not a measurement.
{"property": "segregation of a dopant, solute or vacancy to a planar fault", "host": "GaP", "host_structure": "zinc-blende", "fault": "coherent twin boundary on (1 1 1)", "guest": "N on a site of P, neutral", "series": ["Guests on sites of P at the coherent twin boundary on (1 1 1) in zinc-blende GaP"], "definition": "A segregation energy is that of the cell with the guest at a site, less that with it at the reference, 8.3 Å from the fault's middle. A negative one means that the fault binds the guest. The twin is a rotated one, which keeps the crystal's polarity. The record is for this charge alone, which needn't be the stable one.", "method": "r²SCAN in VASP 6.6.1, with plane waves and PAW, in a fixed periodic cell of 288 sites, in which the faults lie 19 Å apart and the guest 13.4 Å from its images. The learned potential PET-MAD, which knows no charge, relaxed 24 starts, with the guest or its neighbours pushed off each site. r²SCAN relaxed every atom, from each ideal site, shaken and without symmetry. It took the PAW files P, Ga and N, and our own optimiser moved the atoms. Any Bader charges are critic2's, on VASP's grid, and any moments are within the PAW spheres. The plane waves had a cutoff of 500 eV, with Gaussian smearing of 0.01 eV, and energies are taken to zero width. The k-mesh was 2×2×1, shifted off Γ. Each final structure was run with and without spin, unless it had closed shells and a gap of over 0.4 eV, and the lower state kept. HSE06 and PBEsol repeated the main sites as single points on r²SCAN's structures, at 500 and 500 eV. The structures were scaled by 1.001 for PBEsol, which brings the pure host to that functional's own volume. HSE06 began from r²SCAN's spin, at the one k-point (¼, ¼, ¼) and with a coarser grid for the orbitals, and its energies add r²SCAN's change from those to its own mesh and grid. There is no spin–orbit coupling, and no vibration or temperature. Neighbours are listed out to 2.89 Å, or to 1.22 times the nearest one's distance if that is more. The clean fault's and the perfect crystal's values are from smaller cells, with their own meshes and cutoffs.", "known_errors": "No segregation energy has been checked against a measurement. Wider or longer cells moved ten guests' energies by 0.003 eV (3%) on average, and at most by 0.019. A search with about three times the starts, and harder shakes, changed one of 32 cases drawn at random by over 0.01 eV: an interstitial H, by 0.08. None of those guests had a lone pair. Any checks and tests that are quoted were made in another program, our DFT code, on like cells. On 33 cases in semiconductors, the two programs' segregation energies differed on average by 0.005 eV (2%) in r²SCAN and 0.004 (2%) in HSE06, and at most by 0.04 of 1.5 eV.", "segregation_energy_on_the_site_nearest_the_fault's_middle_eV": {"r2SCAN": 0.014, "HSE06": 0.005, "PBEsol": 0.006}, "agreement": "A method is within 0.01 of zero, so the sign is unsure. They span 0.009, or 108% of their mean size.", "lowest_site_near_the_fault": {"height_ang": -5.14, "segregation_energy_eV": {"r2SCAN": 0.001, "HSE06": 0.001, "PBEsol": 0.0}}, "sites": [{"height_ang": 1.19, "segregation_energy_eV": {"r2SCAN": 0.014, "HSE06": 0.005, "PBEsol": 0.006}, "r2SCAN": {"without_the_guest": {"stacking": "hexagonal", "neighbours_ang": "3 Ga at 2.368, 1 Ga at 2.378"}, "neighbours_ang": "3 Ga at 2.061, 1 Ga at 2.065", "move_off_the_site_ang": 0.0, "bader_charge_e": -1.4, "gap_on_a_mesh_that_misses_the_band_edges_eV": 1.86}}, {"height_ang": -1.98, "segregation_energy_eV": {"r2SCAN": 0.017, "HSE06": 0.015, "PBEsol": 0.017}, "r2SCAN": {"without_the_guest": {"stacking": "cubic", "neighbours_ang": "4 Ga at 2.368"}, "neighbours_ang": "2 Ga at 2.061, 2 Ga at 2.064", "move_off_the_site_ang": 0.01, "bader_charge_e": -1.4, "gap_on_a_mesh_that_misses_the_band_edges_eV": 1.82}}, {"height_ang": 4.35, "segregation_energy_eV": {"r2SCAN": 0.007}, "r2SCAN": {"without_the_guest": {"stacking": "cubic", "neighbours_ang": "4 Ga at 2.367"}, "neighbours_ang": "1 Ga at 2.058, 3 Ga at 2.063", "move_off_the_site_ang": 0.0, "bader_charge_e": -1.4, "gap_on_a_mesh_that_misses_the_band_edges_eV": 1.88}}, {"height_ang": -5.14, "segregation_energy_eV": {"r2SCAN": 0.001, "HSE06": 0.001, "PBEsol": 0.0}, "r2SCAN": {"without_the_guest": {"stacking": "cubic", "neighbours_ang": "4 Ga at 2.367"}, "neighbours_ang": "3 Ga at 2.061, 1 Ga at 2.063", "move_off_the_site_ang": 0.0, "bader_charge_e": -1.4, "gap_on_a_mesh_that_misses_the_band_edges_eV": 1.88}}, {"height_ang": 7.5, "segregation_energy_eV": {"r2SCAN": 0.0}, "r2SCAN": {"without_the_guest": {"stacking": "cubic", "neighbours_ang": "4 Ga at 2.367"}, "neighbours_ang": "1 Ga at 2.058, 3 Ga at 2.063", "move_off_the_site_ang": 0.0, "bader_charge_e": -1.4, "gap_on_a_mesh_that_misses_the_band_edges_eV": 1.88}}, {"height_ang": -8.29, "role": "the reference", "stands_at_eV": 0.0, "r2SCAN": {"without_the_guest": {"stacking": "cubic", "neighbours_ang": "4 Ga at 2.367"}, "neighbours_ang": "4 Ga at 2.061", "move_off_the_site_ang": 0.0, "bader_charge_e": -1.4, "gap_on_a_mesh_that_misses_the_band_edges_eV": 1.88}}], "change_in_the_fault's_energy_for_each_percent_of_those_sites_mJ_per_m2": {"about": "It's an estimate for dilute guests spread at random, with no segregation. One part sums the energies on the 4 atomic planes of P nearest the fault, and is uncertain by about 0.2, from the reference alone. The other is from the fault's own stress, as each per cent changes the lattice by −0.178%, taken as alike along all axes.", "r2SCAN": -0.3, "its_parts": {"from_the_sites": 0.5, "from_the_lattice": -0.8}}, "relaxation_volume_at_the_reference_from_the_cell's_pressure_r2SCAN_ang3": -21.8, "clean_fault_r2SCAN": {"energy_mJ_per_m2": 20.4, "expansion_along_the_normal_ang": 0.013, "volume_for_each_site_ang3": 20.43}, "perfect_crystal_r2SCAN": {"space_group": "F-43m (216)", "unstrained_cell_to_which_the_indices_refer": {"a_ang": 5.466, "b_ang": 5.466, "c_ang": 5.466, "alpha": 90.0, "beta": 90.0, "gamma": 90.0}, "bulk_modulus_at_fixed_shape_and_sites_GPa": 91, "unstrained_gap_on_its_own_denser_mesh_eV": 1.9}, "structures_r2SCAN": {"about": "The atoms are those nearest the guest, in Å from it, with z along the fault's normal.", "cell_ang": [[11.596, -6.695, 0.0], [0.0, 13.39, 0.0], [0.0, 0.0, 37.899]], "at_a_height_of_1.19_ang": ["N 0.000 0.000 0.000", "Ga 1.683 0.972 0.682", "Ga 0.000 -1.944 0.682", "Ga -1.684 0.972 0.682", "Ga 0.000 0.000 -2.065", "P 1.885 1.089 3.074", "P 0.000 -2.178 3.074", "P -1.886 1.089 3.074", "P 1.891 1.092 -3.084", "P 3.779 -0.009 0.000", "P 0.000 -2.184 -3.084", "P -1.892 1.092 -3.084", "P 1.882 3.278 0.000", "P -1.898 -3.269 0.000", "P 1.897 -3.269 0.000", "P -3.780 -0.009 0.000", "P -1.882 3.278 0.000"], "at_the_reference": ["N 0.000 0.000 0.000", "Ga 0.001 -0.003 -2.058", "Ga -1.685 -0.973 0.683", "Ga 1.685 -0.975 0.682", "Ga -0.001 1.946 0.683", "P 1.886 -1.090 3.074", "P -1.886 -1.089 3.075", "P 0.000 2.176 3.076", "P -1.889 1.087 -3.074", "P 1.889 1.089 -3.074", "P -0.002 -2.184 -3.075", "P 1.893 3.271 -0.002", "P -1.895 3.271 -0.002", "P 3.781 0.003 -0.001", "P -3.781 0.003 -0.002", "P -1.889 -3.277 -0.001", "P 1.886 -3.279 -0.002"]}, "run_times": ["r²SCAN relaxation of the perfect crystal, in VASP (2 atoms): 101 s on 16 vCPUs (AMD EPYC).", "r²SCAN relaxation of a fault, with single points of it and of the perfect crystal, in VASP (24 atoms): 534 s on 32 vCPUs (AMD EPYC).", "a search of a guest's sites and forms on the learned potential PET-MAD (288 atoms): 90 s on 16 vCPUs (Intel Xeon).", "r²SCAN runs of the wide cell without a guest, in VASP, 2 runs (288 atoms): 4,195 to 5,786 s each on 32 vCPUs (AMD EPYC, Intel Xeon).", "r²SCAN relaxation and single point of a guest at one site, in VASP, 6 runs (288 atoms): 9,410 to 14,434 s each on 32 vCPUs (AMD EPYC, Intel Xeon).", "HSE06 single points on r²SCAN's structures, in VASP, 4 runs (288 atoms): 8,997 to 12,607 s each on 32 vCPUs (AMD EPYC, Intel Xeon).", "PBEsol search for the perfect crystal's volume, in VASP (2 atoms): 11 s on 16 vCPUs (AMD EPYC).", "PBEsol single points on r²SCAN's structures, in VASP, 4 runs (288 atoms): 1,067 to 2,130 s each on 32 vCPUs (AMD EPYC)."]}